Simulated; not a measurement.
{"formula": "Ra2PdO3", "space_group": "Immm", "property": "effective masses", "method": {"name": "r²SCAN without spin–orbit coupling or phonons, as the bare bands' conductivity masses, averaged over each edge's carriers at 300 K", "program": "The DFT code and BoltzTraP2 26.3.1"}, "notes": ["A carrier's mass is the harmonic mean over directions.", "The distance to the next band is the least at one k-point, among the states within 0.1 eV of the edge.", "Spin–orbit coupling on its heavy atoms can change the masses markedly.", "Values are capped at 50 mₑ. A heavier mass is only rough, and the interpolation's noise can make it far too light.", "Coordinates of k are in the reciprocal axes of the conventional cell.", "The remaining notes are on the crystal's structure and ground state.", "Nearly all the compounds of Ra from which the hull is built are copies of like elements' compounds, so a missing competing phase is likelier than usual."], "caution": "Some of these results are doubtful; see the notes after them.", "values": {"electron_mass_mₑ": 0.42, "electron_masses_by_direction_mₑ": {"along b": 0.17, "along c": 1.1, "along a": 6.7}, "electron_density_of_states_mass_mₑ": 1.0, "effective_density_of_conduction_states_at_300_K_per_cm3": 2.6e+19, "conduction_bottom_at": "zone-boundary point k = (0, 0, 1)", "distance_to_the_next_conduction_band_eV": 2.53, "hole_mass_mₑ": 1.8, "hole_masses_by_direction_mₑ": {"along b": 1.1, "along a": 1.3, "along c": "over 50"}, "hole_density_of_states_mass_mₑ": 3.7, "effective_density_of_valence_states_at_300_K_per_cm3": 1.8e+20, "valence_top_at": "zone-boundary point k = (0.5, 0.5, 0)", "distance_to_the_next_valence_band_eV": 0.34}, "structure": {"cell": {"a": 4.002, "b": 4.154, "c": 13.623}, "sites": [["Ra", "4i", 0, 0, 0.3554], ["Pd", "2a", 0, 0, 0], ["O", "2d", 0.5, 0, 0.5], ["O", "4i", 0, 0, 0.1515]], "relaxed_in": "r²SCAN", "starting_structure": "a guess, made by putting other elements into another crystal's structure, with its cell estimated from like compounds, by learned potentials and a fit to DFT's volumes"}, "ground_state": {"method": "r²SCAN", "program": "dft", "energy_above_hull_meV_per_atom": 0, "magnetic_order": "none"}, "notes_on_the_results": {"notes": ["Holes, whose edge lies at the zone-boundary point k = (0.5, 0.5, 0): 1.12 mₑ along b, 1.31 along a and 720 along c, with a harmonic mean of 1.81. Their density-of-states mass, with all bands and valleys, is 3.66 mₑ. At the edge's own wavevector, the next band lies 0.46 eV lower. Among the states within 0.1 eV of the edge, that vertical distance falls to about 0.34 eV.", "The gap of these bands, 0.11 eV, is well under HSE06's with spin–orbit coupling, 1.42, so a light band's mass is probably too light.", "The remaining notes are on the crystal's structure and ground state.", "In r²SCAN, a gap as narrow as this crystal's is often half the real one, or less."], "on_the_method": {"known_error": "These bands' gap is far from HSE06's, which our tests don't cover, and a light band's mass can then be off by a factor of two or more."}}, "run_times": {"this_property": ["r²SCAN single point with band energies, 3 runs (6 atoms, 240 k-points): from 17 s (bands at 93 k-points) to 35 s (bands at 293 k-points) on 4 vCPUs (Intel Xeon), summing to 86 s.", "r²SCAN single point with band energies, 2 runs (6 atoms, 240 k-points, bands at 320 k-points): 6 to 13 s each on 16 vCPUs.", "BoltzTraP2, band interpolation and Boltzmann transport (6 atoms, 3 bands, 596 irreducible k-points): 6 s on 4 vCPUs (AMD EPYC).", "Together these used 11 vCPU-minutes."]}}